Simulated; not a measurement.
{"material": "Fm-3m VN(100) on P6₃/mmc Al₅C₃N(0001)", "family": "metals on semiconductors and insulators", "design": {"substrate": "Al5C3N", "film": "VN", "fit": 1}, "method": "One abrupt interface between two stoichiometric slabs in vacuum, at 0 K, with the film strained to the substrate. Indices are on the axes of each space group's standard setting. Each crystal was relaxed beforehand in r²SCAN+rVV10 in VASP. The learned potential PET-MAD ranked its faces and endings, and with D3 chose the arrangement, and but for magnetic metals and some other magnets set the film's thinning and inner displacements and each slab's far face, which DFT holds as they are. r²SCAN+rVV10 in our DFT code (PAW, 480 eV, dipole correction) relaxed up to 6 Å on each side of the interface, and the same atoms of each slab alone, for up to three pairs of endings. The values are those of the pair with the highest work of separation less the cost of its two cuts, which is the potential's less what the bare slabs gain in DFT. Band edges are those of the unstrained bulk crystals in HSE06, plus any spin–orbit shift from r²SCAN in VASP, lined up by the atoms' potentials in each slab's middle, and followed to the interface along any field there.", "check_against_measurements": {"summary": "The barriers were compared with published measurements on 249 pairs, whatever face was measured and with a pair's two barriers related by its measured gap, and were 0.45 eV off for electrons and 0.53 for holes (root mean square), with the largest misses on wide gaps. Their differences between two substrates under one metal beat predicting none, though for electrons only narrowly without the gaps of over 5 eV, but those between two metals on one substrate didn't: they were 0.44 eV off against 0.38, though 70% of those measured at 0.2 eV or more had the right sign. The works were compared with those of 62 pairs, mostly from liquid drops on ceramics or glass and then raised by 28% (the median by which the solid metals' calculated surface energies exceed their liquids' measured surface tensions), and were 0.76 J/m² too high on average, most of all on nitrides, SiC and diamond, and their differences were worse than predicting none (1.04 against 0.54 J/m²). The dipole is unchecked. Where two metals' barriers were calculated to differ by 0.65 eV or more, the measured difference was typically a third of that, so a ranking of metals is the calculation's, and may not hold in real contacts. The 25 electron barriers that were calculated at 0.6 eV or less, with 1.5 eV or more for holes, were 0.5 eV too low on average. About a fifth of the library was added after this comparison: most of its magnets, ordered alloys and semimetals, every crystal of over 24 atoms, and those with Pr, Nd or a noble gas. Eleven electron barriers with those metals, seven of them Cr's, were then 0.77 eV off, or 0.43 without Cr on BN, which was 2.2 eV too low. Three more were stopped unfinished.", "properties": {"electron barrier": {"bar": "missed, with an error in a change of substrate of 0.63 eV, against a bar of 0.40 and 1.31 for predicting no change", "least_change_taken_as_resolved": "0.65 eV"}, "hole barrier": {"bar": "missed, with an error in a change of substrate of 0.80 eV, against a bar of 0.40 and 1.71 for predicting no change", "least_change_taken_as_resolved": "0.8 eV"}}, "failed": {"a barrier's change between two metals on one substrate": "an error of 0.44 eV, against a bar of 0.40 and 0.38 for predicting no change", "work of separation": "an error in a change of 1.04 J/m², against a bar of 0.45 and 0.54 for predicting no change"}}, "known_limit": "Against measurements of liquid metals on crystals with a gap, this method's works of separation did worse than predicting no change. They are those of ideal, clean faces, and can be many times the measured ones, above all on diamond, SiC and nitrides.", "warnings": ["VN is taken to have no magnetic order, and so has no spin here, whether or not r²SCAN would give it a moment.", "Nothing tests how far the two crystals would react in time, or whether this interface could be grown. Other faces, endings or oxygen contents can give very different values."], "substrate": {"formula": "Al5C3N", "space_group": "P6_3/mmc", "lattice_lengths_A": [3.322, 3.322, 20.757], "face": "(0001)", "cells_in_the_ending": 1, "outer_planes_before_relaxing": "AlC, Al at 2.2 Å", "on_the_relaxed_bare_face": "each element's outermost atom lies at a depth of 0.0 Å for Al, 0.2 Å for C and 8.4 Å for N", "hse06_gap_eV": 2.3, "r2scan_rvv10_gap_without_spin_orbit_coupling_eV": 1.8, "spin_orbit_coupling_included": false, "bare_ionisation_energy_eV": 4.83, "bare_electron_affinity_eV": 2.53}, "film": {"formula": "VN", "space_group": "Fm-3m", "lattice_lengths_A": [4.099, 4.099, 4.099], "face": "(100)", "cells_in_the_ending": 1, "outer_planes_before_relaxing": "VN, VN at 2.0 Å", "on_the_relaxed_bare_face": "each element's outermost atom lies at a depth of 0.0 Å for N and 0.3 Å for V", "note": "The lattice lengths are the unstrained crystal's, and the bare levels the strained film's.", "bare_work_function_eV": 3.75}, "fit": "8 cells of VN(100) on 7 of Al₅C₃N(0001), with [01-1] along [1-100], in 66.9 Å² and 222 atoms; the film is strained by +0.3% and −0.7% in the plane and +0.4% along its normal", "values": {"electron_barrier_eV": 0.87, "hole_barrier_eV": 1.43, "work_of_separation_J_per_m2": 1.4, "shortest_distance_across_A": 2.01, "interface_dipole_eV": 0.35}, "standard_errors": {}, "definitions": {"electron_barrier_eV": "The substrate's conduction edge less the Fermi level.", "hole_barrier_eV": "The Fermi level less the substrate's valence edge.", "work_of_separation_J_per_m2": "The energy to part the interface into two relaxed slabs, with the film still strained.", "shortest_distance_across_A": "The shortest distance between an atom of the substrate and one of the film.", "interface_dipole_eV": "How far joining raises the film's levels against the substrate's, from where a common vacuum level puts them."}, "search": ["the learned potential PET-MAD, with D3's dispersion, relaxed 32 placings of 2 pairs of endings, and has a work of separation of 1.49 J/m² for this one", "Al₅C₃N ends, before relaxing and in one cell of its face, in AlC, Al at 2.2 Å", "VN ends, before relaxing and in one cell of its face, in VN, VN at 2.0 Å"], "other_endings": ["in the same DFT with Al₅C₃N ending in AlN, AlC at 2.1 Å, which ranks 0.25 J/m² behind: electron barrier 0.84 eV, hole barrier 1.46 eV, dipole −0.06 eV and work of separation 1.15 J/m², with a bare ionisation energy of 5.27 eV for Al₅C₃N and N–Al nearest across (its joined cell's furthest atom, of V, moved 0.28 Å)"], "bonding": "shortest distance across 2.01 Å (N–Al, the film's atom first); contacts within 1.17 times their covalent radii and 0.7 Å of both atoms' shortest: N–Al 6.0 per nm² at 2.01–2.17 Å, V–C 6.0 per nm² at 2.51–2.66 Å, V–Al 12.0 per nm² at 2.73–2.89 Å", "structure": {"cell_A": [[0.0, 5.754, 0.0], [-11.628, -2.877, 0.0], [0.0, 0.0, 44.8]], "symbols": "Al N Al C Al C Al C Al Al N Al C Al C Al C Al Al N Al C Al C Al C Al Al N Al C Al C Al C Al Al N Al C Al C Al C Al Al N Al C Al C Al C Al Al N Al C Al C Al C Al Al N Al C Al C Al C Al Al N Al C Al C Al C Al Al N Al C Al C Al C Al Al N Al C Al C Al C Al Al N Al C Al C Al C Al Al N Al C Al C Al C Al Al N Al C Al C Al C Al V N V N V N V N V N V N V N V N V N V N V N V N V N V N V N V N V N V N V N V N V N V N V N V N V N V N V N V N V N V N V N V N V N V N V N V N V N V N V N V N V N V N V N V N V N V N V N V N", "substrate_atoms": 126, "positions_from_the_learned_potential_A": [[-8.3, 0.96, 6.89], [-9.96, -0.0, 6.75], [-9.97, -0.0, 8.78], [-8.3, 0.96, 9.1], [-8.31, 0.96, 11.01], [-9.97, -0.0, 12.0], [-9.97, 1.92, 12.99], [-9.97, 1.92, 14.91], [-9.97, -0.0, 15.2], [-9.97, 1.92, 17.19], [-9.97, -0.0, 17.19], [-9.97, -0.0, 19.18], [-9.97, 1.92, 19.47], [-9.96, 1.91, 21.39], [-9.96, 0.01, 22.38], [-8.31, 0.92, 23.38], [-8.3, 0.97, 25.32], [-9.91, -0.04, 25.67], [-4.98, 0.96, 6.89], [-6.64, -0.0, 6.75], [-6.64, -0.0, 8.78], [-4.98, 0.96, 9.1], [-4.98, 0.96, 11.01], [-6.64, -0.0, 12.0], [-6.64, 1.92, 12.99], [-6.64, 1.92, 14.91], [-6.64, -0.0, 15.2], [-6.64, 1.92, 17.19], [-6.64, -0.0, 17.19], [-6.64, -0.0, 19.18], [-6.64, 1.92, 19.47], [-6.65, 1.91, 21.39], [-6.65, 0.01, 22.38], [-5.03, 0.95, 23.39], [-5.06, 0.95, 25.32], [-6.7, -0.04, 25.67], [-6.64, 3.83, 6.89], [-8.3, 2.87, 6.75], [-8.3, 2.87, 8.78], [-6.64, 3.83, 9.1], [-6.64, 3.84, 11.01], [-8.31, 2.88, 12.0], [-8.31, -0.96, 12.99], [-8.31, -0.96, 14.91], [-8.31, 2.88, 15.2], [-8.31, -0.96, 17.19], [-8.31, 2.88, 17.19], [-8.31, 2.88, 19.18], [-8.31, -0.96, 19.47], [-8.31, -0.96, 21.39], [-8.31, 2.88, 22.44], [-6.58, 3.86, 23.34], [-6.58, 3.82, 25.27], [-8.31, 2.89, 25.33], [-1.66, 0.96, 6.89], [-3.32, -0.0, 6.75], [-3.32, -0.0, 8.78], [-1.66, 0.96, 9.1], [-1.66, 0.96, 11.01], [-3.32, -0.0, 12.0], [-3.32, 1.92, 12.99], [-3.32, 1.92, 14.91], [-3.32, -0.0, 15.2], [-3.32, 1.92, 17.19], [-3.32, -0.0, 17.19], [-3.32, -0.0, 19.18], [-3.32, 1.92, 19.47], [-3.34, 1.91, 21.38], [-3.35, 0.0, 22.38], [-1.73, 0.95, 23.34], [-1.79, 0.94, 25.26], [-3.43, -0.07, 25.56], [-3.32, 3.83, 6.89], [-4.98, 2.87, 6.75], [-4.98, 2.87, 8.78], [-3.32, 3.83, 9.1], [-3.32, 3.84, 11.01], [-4.98, 2.88, 12.0], [-4.98, -0.96, 12.99], [-4.98, -0.96, 14.91], [-4.98, 2.88, 15.2], [-4.98, -0.96, 17.19], [-4.98, 2.88, 17.19], [-4.98, 2.88, 19.18], [-4.98, -0.96, 19.47], [-4.96, -0.95, 21.38], [-4.96, 2.87, 22.39], [-3.26, 3.84, 23.34], [-3.21, 3.81, 25.26], [-4.87, 2.85, 25.5], [-9.97, -1.92, 6.89], [-11.63, 2.87, 6.75], [-11.63, 2.87, 8.78], [-9.96, -1.92, 9.1], [-9.97, -1.92, 11.01], [0.0, 0.0, 12.0], [-0.0, 1.92, 12.99], [-0.0, 1.92, 14.91], [0.0, 0.0, 15.2], [-0.0, 1.92, 17.19], [0.0, 0.0, 17.19], [0.0, 0.0, 19.18], [-0.0, 1.92, 19.47], [-0.02, 1.93, 21.38], [-0.02, -0.0, 22.39], [-10.04, -1.89, 23.35], [-10.04, -1.93, 25.28], [-0.13, -0.03, 25.52], [-11.63, 0.96, 6.89], [-1.66, 2.87, 6.75], [-1.66, 2.87, 8.78], [-11.63, 0.96, 9.1], [-11.63, 0.96, 11.01], [-1.66, 2.88, 12.0], [-1.66, 4.8, 12.99], [-1.66, 4.8, 14.91], [-1.66, 2.88, 15.2], [-1.66, 4.8, 17.19], [-1.66, 2.88, 17.19], [-1.66, 2.88, 19.18], [-1.66, 4.8, 19.47], [-1.64, 4.79, 21.38], [-1.64, 2.88, 22.38], [-11.58, 0.96, 23.38], [-11.55, 0.95, 25.32], [-1.55, 2.82, 25.52], [-1.02, 5.37, 37.8], [-11.19, -1.82, 38.05], [-11.19, 1.05, 36.0], [-1.01, 5.37, 35.88], [-1.02, 5.37, 33.85], [-11.19, 1.05, 33.85], [-11.19, 1.22, 31.9], [-1.08, 5.33, 31.76], [-1.06, 5.27, 29.61], [-11.16, 1.12, 29.75], [-11.46, 1.06, 27.72], [-0.97, 5.46, 27.64], [-1.02, 2.49, 37.8], [-11.19, 1.06, 38.05], [-11.19, -1.83, 36.0], [-1.01, 2.49, 35.88], [-1.02, 2.49, 33.85], [-11.19, -1.82, 33.85], [-11.33, -1.83, 31.89], [-1.04, 2.58, 31.77], [-1.04, 2.62, 29.65], [-11.27, -1.8, 29.8], [-10.92, -1.8, 27.84], [-1.04, 2.53, 27.61], [-3.92, -0.38, 37.8], [-2.46, 1.06, 38.05], [-2.47, 3.93, 36.0], [-3.92, -0.39, 35.88], [-3.92, -0.38, 33.85], [-2.47, 3.93, 33.85], [-2.65, 3.98, 31.91], [-3.94, -0.29, 31.78], [-3.99, -0.27, 29.66], [-2.54, 3.96, 29.78], [-2.63, 3.95, 27.74], [-3.9, -0.34, 27.62], [-3.92, 2.49, 37.8], [-2.46, 3.94, 38.05], [-2.47, 1.05, 36.0], [-3.92, 2.49, 35.88], [-3.92, 2.49, 33.85], [-2.47, 1.05, 33.85], [-2.32, 1.07, 31.9], [-3.88, 2.47, 31.76], [-3.88, 2.4, 29.61], [-2.44, 1.06, 29.77], [-2.33, 1.16, 27.74], [-4.0, 2.57, 27.63], [-6.83, -0.38, 37.8], [-5.37, 1.06, 38.05], [-5.37, 3.93, 36.0], [-6.83, -0.39, 35.88], [-6.83, -0.38, 33.85], [-5.38, 3.93, 33.85], [-5.28, 3.92, 31.89], [-6.76, -0.31, 31.8], [-6.76, -0.38, 29.68], [-5.33, 3.95, 29.81], [-5.66, 3.97, 27.85], [-6.85, -0.25, 27.67], [-6.83, 2.49, 37.8], [-5.37, 3.94, 38.05], [-5.37, 1.05, 36.0], [-6.83, 2.49, 35.88], [-6.83, 2.49, 33.85], [-5.38, 1.05, 33.85], [-5.4, 1.25, 31.91], [-6.88, 2.58, 31.82], [-6.92, 2.62, 29.74], [-5.43, 1.14, 29.75], [-5.14, 1.06, 27.72], [-6.86, 2.54, 27.74], [-9.74, -0.38, 37.8], [-8.28, 1.06, 38.05], [-8.28, -1.83, 36.0], [-9.73, -0.39, 35.88], [-9.74, -0.38, 33.85], [-8.28, -1.82, 33.85], [-8.3, -1.55, 31.93], [-9.84, -0.33, 31.79], [-9.82, -0.4, 29.68], [-8.29, -1.7, 29.88], [-8.29, -1.75, 27.93], [-9.73, -0.25, 27.67], [-9.74, 2.49, 37.8], [-8.28, -1.82, 38.05], [-8.28, 1.05, 36.0], [-9.73, 2.49, 35.88], [-9.74, 2.49, 33.85], [-8.28, 1.05, 33.85], [-8.32, 1.04, 31.89], [-9.72, 2.58, 31.81], [-9.68, 2.63, 29.74], [-8.3, 1.1, 29.79], [-8.29, 1.32, 27.79], [-9.72, 2.54, 27.73]], "relaxed_positions_A": [[-8.3, 0.96, 6.89], [-9.96, -0.0, 6.75], [-9.97, -0.0, 8.78], [-8.3, 0.96, 9.1], [-8.31, 0.96, 11.01], [-9.97, 0.0, 12.0], [-9.97, 1.92, 12.99], [-9.97, 1.92, 14.91], [-9.97, 0.0, 15.2], [-9.97, 1.92, 17.19], [-9.97, 0.0, 17.19], [-9.97, 0.0, 19.18], [-9.97, 1.92, 19.47], [-9.97, 1.92, 21.39], [-9.96, 0.0, 22.38], [-8.3, 0.94, 23.39], [-8.3, 0.96, 25.31], [-9.9, -0.04, 25.69], [-4.98, 0.96, 6.89], [-6.64, -0.0, 6.75], [-6.64, -0.0, 8.78], [-4.98, 0.96, 9.1], [-4.98, 0.96, 11.01], [-6.64, 0.0, 12.0], [-6.64, 1.92, 12.99], [-6.64, 1.92, 14.91], [-6.64, 0.0, 15.2], [-6.64, 1.92, 17.19], [-6.64, 0.0, 17.19], [-6.64, 0.0, 19.18], [-6.64, 1.92, 19.47], [-6.64, 1.91, 21.39], [-6.65, 0.0, 22.38], [-5.02, 0.94, 23.41], [-5.05, 0.92, 25.34], [-6.69, -0.04, 25.68], [-6.64, 3.83, 6.89], [-8.3, 2.87, 6.75], [-8.3, 2.87, 8.78], [-6.64, 3.83, 9.1], [-6.64, 3.84, 11.01], [-8.31, 2.88, 12.0], [-8.31, -0.96, 12.99], [-8.31, -0.96, 14.91], [-8.31, 2.88, 15.2], [-8.31, -0.96, 17.19], [-8.31, 2.88, 17.19], [-8.31, 2.88, 19.18], [-8.31, -0.96, 19.47], [-8.31, -0.97, 21.4], [-8.31, 2.88, 22.41], [-6.59, 3.86, 23.37], [-6.59, 3.81, 25.3], [-8.32, 2.87, 25.43], [-1.66, 0.96, 6.89], [-3.32, -0.0, 6.75], [-3.32, -0.0, 8.78], [-1.66, 0.96, 9.1], [-1.66, 0.96, 11.01], [-3.32, 0.0, 12.0], [-3.32, 1.92, 12.99], [-3.32, 1.92, 14.91], [-3.32, 0.0, 15.2], [-3.32, 1.92, 17.19], [-3.32, 0.0, 17.19], [-3.32, 0.0, 19.18], [-3.32, 1.92, 19.47], [-3.34, 1.91, 21.39], [-3.34, -0.01, 22.37], [-1.73, 0.94, 23.37], [-1.78, 0.91, 25.28], [-3.43, -0.1, 25.64], [-3.32, 3.83, 6.89], [-4.98, 2.87, 6.75], [-4.98, 2.87, 8.78], [-3.32, 3.83, 9.1], [-3.32, 3.84, 11.01], [-4.98, 2.88, 12.0], [-4.98, -0.96, 12.99], [-4.98, -0.96, 14.91], [-4.98, 2.88, 15.2], [-4.98, -0.96, 17.19], [-4.98, 2.88, 17.19], [-4.98, 2.88, 19.18], [-4.98, -0.96, 19.47], [-4.97, -0.95, 21.39], [-4.97, 2.87, 22.39], [-3.26, 3.83, 23.37], [-3.2, 3.78, 25.28], [-4.87, 2.83, 25.58], [-9.97, -1.92, 6.89], [-11.63, 2.87, 6.75], [-11.63, 2.87, 8.78], [-9.96, -1.92, 9.1], [-9.97, -1.92, 11.01], [0.0, 0.0, 12.0], [0.0, 1.92, 12.99], [0.0, 1.92, 14.91], [0.0, 0.0, 15.2], [0.0, 1.92, 17.19], [0.0, 0.0, 17.19], [0.0, 0.0, 19.18], [0.0, 1.92, 19.47], [-0.02, 1.93, 21.39], [-0.02, -0.0, 22.39], [-10.04, -1.9, 23.37], [-10.05, -1.94, 25.3], [-0.14, -0.05, 25.61], [-11.63, 0.96, 6.89], [-1.66, 2.87, 6.75], [-1.66, 2.87, 8.78], [-11.63, 0.96, 9.1], [-11.63, 0.96, 11.01], [-1.66, 2.88, 12.0], [-1.66, 4.8, 12.99], [-1.66, 4.8, 14.91], [-1.66, 2.88, 15.2], [-1.66, 4.8, 17.19], [-1.66, 2.88, 17.19], [-1.66, 2.88, 19.18], [-1.66, 4.8, 19.47], [-1.64, 4.79, 21.39], [-1.64, 2.87, 22.38], [-11.58, 0.96, 23.41], [-11.54, 0.93, 25.33], [-1.54, 2.79, 25.58], [-1.0, 5.5, 37.9], [-11.17, -1.69, 38.15], [-11.17, 1.18, 36.1], [-0.99, 5.5, 35.99], [-1.0, 5.5, 33.95], [-11.17, 1.18, 33.95], [-11.17, 1.27, 31.98], [-1.04, 5.37, 31.87], [-0.99, 5.3, 29.7], [-11.08, 1.19, 29.86], [-11.35, 1.03, 27.85], [-0.94, 5.46, 27.75], [-1.0, 2.62, 37.9], [-11.17, 1.19, 38.15], [-11.17, -1.7, 36.1], [-0.99, 2.62, 35.99], [-1.0, 2.62, 33.95], [-11.17, -1.69, 33.95], [-11.3, -1.78, 31.98], [-1.01, 2.62, 31.87], [-0.97, 2.73, 29.7], [-11.23, -1.75, 29.91], [-10.94, -1.75, 27.96], [-1.01, 2.51, 27.67], [-3.9, -0.25, 37.9], [-2.44, 1.19, 38.15], [-2.45, 4.06, 36.1], [-3.9, -0.26, 35.99], [-3.9, -0.25, 33.95], [-2.45, 4.06, 33.95], [-2.63, 3.94, 31.99], [-3.89, -0.25, 31.87], [-3.98, -0.19, 29.7], [-2.52, 4.03, 29.86], [-2.57, 3.87, 27.86], [-3.83, -0.33, 27.66], [-3.9, 2.62, 37.9], [-2.44, 4.06, 38.15], [-2.45, 1.18, 36.1], [-3.9, 2.62, 35.99], [-3.9, 2.62, 33.95], [-2.45, 1.18, 33.95], [-2.27, 1.06, 31.98], [-3.86, 2.51, 31.86], [-3.85, 2.46, 29.68], [-2.38, 1.13, 29.85], [-2.42, 1.19, 27.88], [-4.02, 2.59, 27.68], [-6.81, -0.25, 37.9], [-5.35, 1.19, 38.15], [-5.35, 4.06, 36.1], [-6.81, -0.26, 35.99], [-6.81, -0.25, 33.95], [-5.36, 4.06, 33.95], [-5.24, 3.99, 31.98], [-6.71, -0.24, 31.89], [-6.68, -0.28, 29.73], [-5.31, 4.0, 29.91], [-5.56, 4.06, 27.97], [-6.83, -0.18, 27.68], [-6.81, 2.62, 37.9], [-5.35, 4.06, 38.15], [-5.35, 1.18, 36.1], [-6.81, 2.62, 35.99], [-6.81, 2.62, 33.95], [-5.36, 1.18, 33.95], [-5.34, 1.3, 31.99], [-6.85, 2.65, 31.94], [-6.94, 2.66, 29.86], [-5.41, 1.23, 29.87], [-5.2, 1.06, 27.84], [-6.82, 2.61, 27.86], [-9.72, -0.25, 37.9], [-8.26, 1.19, 38.15], [-8.26, -1.7, 36.1], [-9.71, -0.26, 35.99], [-9.72, -0.25, 33.95], [-8.26, -1.69, 33.95], [-8.26, -1.46, 32.01], [-9.82, -0.25, 31.89], [-9.81, -0.34, 29.73], [-8.24, -1.6, 29.95], [-8.25, -1.64, 28.0], [-9.7, -0.2, 27.68], [-9.72, 2.62, 37.9], [-8.26, -1.69, 38.15], [-8.26, 1.18, 36.1], [-9.71, 2.62, 35.99], [-9.72, 2.62, 33.95], [-8.26, 1.18, 33.95], [-8.27, 1.06, 31.99], [-9.68, 2.64, 31.92], [-9.6, 2.68, 29.84], [-8.27, 1.14, 29.87], [-8.27, 1.37, 27.89], [-9.7, 2.6, 27.83]], "largest_force_eV_per_A": 0.074}, "run_times": ["structure search with the learned potential PET-MAD and D3 (222 atoms): 433 s on 16 vCPUs (Intel Xeon).", "r²SCAN+rVV10 potentials and edges of a bulk crystal in our DFT code (18 atoms): 10 s on 16 vCPUs (AMD EPYC).", "HSE06 band edges of a bulk crystal in our DFT code (18 atoms): 8 s on 16 vCPUs (AMD EPYC).", "r²SCAN+rVV10 relaxation of a slab in our DFT code, 6 runs (96 to 222 atoms): 62 to 1,824 s each on 16 vCPUs (AMD EPYC, Intel Xeon).", "r²SCAN+rVV10 single point of a slab in our DFT code, 2 runs (222 atoms): 225 to 464 s each on 60 vCPUs (AMD EPYC, Intel Xeon).", "r²SCAN+rVV10 single point of a slab in our DFT code, 3 runs (96 to 126 atoms): 79 to 101 s each on 16 vCPUs (AMD EPYC)."]}